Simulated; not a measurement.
{"formula": "Ta6NiAu", "space_group": "Pm-3", "property": "Bader charges", "method": {"name": "r²SCAN, with Bader's analysis of the density", "program": "our DFT code", "known_error": "In our tests on over 100 crystals, our DFT code's and VASP's mean charges of an element differed by 0.01 e in the median, and by about 0.3 e at most, in perchlorates, where our DFT code's match a calculation with all the electrons."}, "notes": ["A Bader charge is not an oxidation state: in a salt it's usually smaller, and in an alloy it also counts how the atoms share the space.", "Our own script averages the atoms' charges, and gives any maximum of the density on a bond between two like atoms of a non-metal or metalloid to those atoms.", "Electrons between the atoms, as in an electride, count as an atom's unless the density has a maximum there.", "The values leave out spin–orbit coupling."], "structure": {"cell": {"a": 5.143}, "sites": [["Ta", "6f", 0.2471, 0, 0.5], ["Ni", "1a", 0, 0, 0], ["Au", "1b", 0.5, 0.5, 0.5]], "relaxed_in": "r²SCAN", "starting_structure": "a guess, made by putting other elements into a known structure and scaling its cell"}, "values": {"mean_charges_e": {"Ta": 0.48, "Ni": -1.02, "Au": -1.88}, "mean_basin_volumes_Å3": {"Ta": 16.4, "Ni": 15.8, "Au": 21.7}}, "ground_state": {"method": "r²SCAN", "program": "our DFT code", "energy_above_hull_meV_per_atom": 104, "magnetic_order": "none"}, "run_times": {"this_property": ["Our DFT code, r²SCAN single point with Bader charges (8 atoms, 686 k-points): 17 s on 4 vCPUs (AMD EPYC)."]}}